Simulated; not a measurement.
{"formula": "Mg3Al5", "space_group": "P6_3/mmc", "property": "orbital make-up of the electronic states", "method": {"name": "r²SCAN, with Löwdin's projections of the states", "program": "our DFT code", "known_error": "In our tests on 61 crystals, our DFT code and VASP agreed within 0.05 eV on a centre and 1 point on a share nine times in ten, but another choice of orbitals often changes a share by 10 to 60% of itself, and typically moves a centre by 0.1 eV, or by 0.3 for an early metal's d and 0.7 for a metal's p."}, "notes": ["Our DFT code projects the states on free atoms' orbitals, made orthogonal by Löwdin's method, and our own script averages over energy, so counts and shares are approximate.", "A shell's centre is the mean energy of the middle 80% of its filled states, over all its element's atoms, and its marks are the means around their 10% and 90% points. Its count includes its share of the bonds, so a formally empty shell has one too.", "Energies are from the Fermi level, and states are counted down to −17 eV. A shell may have gaps between its marks, so its centre is a mean and needn't be a level. Weight in a distant band can pull a mark far out, and the centre too.", "Densities of states are of both spins, and are converged to about 5%, except beside narrow peaks and in dips. Those at the Fermi level are averaged over about 0.1 eV, so beside a steep edge they take in its tail."], "caution": "Some of these results are doubtful; see the notes after them.", "values": {"filled_shells": {"Al 3p": {"electrons_per_atom": 2.6, "centre_eV": -3.5, "lower_mark_eV": -7.4, "upper_mark_eV": -0.7}}, "states_at_the_fermi_level_per_eV_per_atom": 0.29, "mean_states_per_eV_per_atom_in_ranges_from_the_fermi_level": {"−1.5 to 0 eV": 0.39, "−0.3 to 0 eV": 0.37, "0 to 0.3 eV": 0.3, "0 to 1.5 eV": 0.39}, "shares_at_the_fermi_level_percent": {"Al 3p": 59, "the rest": 41}, "states_at_the_fermi_level_per_eV_per_atom_of_its_element": {"Al 3p": 0.27}}, "structure": {"cell": {"a": 5.289, "c": 12.949}, "sites": [["Mg", "2a", 0, 0, 0], ["Mg", "4f", "1/3", "2/3", 0.1339], ["Al", "4f", "1/3", "2/3", 0.5782], ["Al", "6h", 0.8361, 0.6722, 0.25]], "relaxed_in": "r²SCAN", "starting_structure": "a guess, made by putting other elements into another crystal's structure, and relaxing or resizing it with learned potentials"}, "ground_state": {"method": "r²SCAN", "program": "our DFT code", "energy_above_hull_meV_per_atom": 88, "magnetic_order": "none"}, "notes_on_the_results": {"notes": ["Within 1.5 eV of the Fermi level the density of states, per eV and atom and averaged over about 0.1 eV, is highest (0.51) at +0.95 eV. Within 1.5 eV of the Fermi level it is lowest (0.27) at +0.10 eV.", "The rest of the states lies in shells that aren't named, such as most elements' outer s, or in no orbital, as between the atoms. At the Fermi level it is so large that the named shells are a poor description. Most metals' empty p shells aren't projected on, so their neighbours' counts and shares take in part of that weight."]}, "run_times": {"this_property": ["Our DFT code, r²SCAN single point with density of states (16 atoms, 192 k-points, 980-point k-mesh for the density of states): 10 s on 16 vCPUs (AMD EPYC)."]}}